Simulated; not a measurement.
{"title": "Diffusion of He through Rh, as an interstitial", "series": ["He in elemental metals, between the sites", "Light impurities in Rh, between the sites"], "method": "Plane-wave PAW DFT in VASP 6.6.1, in a neutral periodic cell of the ideal crystal, of fixed size, with no spin–orbit coupling. The supercells have no spin, though PBEsol tested the guest's main structures for a moment. The learned potentials PET-MAD-S 1.6 and PET-OMAD-S 1.0 proposed structures and shaped the optimiser's steps, and give none of the values. r²SCAN relaxed them with quicker settings: a coarse 2×2×2 k-mesh, a smearing of 0.2 eV, a cutoff of 400 eV, and softer PAW datasets, some with fewer semicore shells. Those also gave the guest's force constants, by central differences with the host held still. Its final energies are single points at 500 eV, with the recommended or harder datasets, on a 5×5×5 mesh in the coarse mesh's density (Harris's energy), extrapolated from a smearing of 0.1 eV to none. For those each structure was given any symmetry that it had within 0.1 Å, and stretched to those datasets' lattice, which was relaxed at 800 eV. r²SCAN+rVV10, PBEsol and RPBE gave single points at those structures on the coarse mesh, stretched to each one's own lattice (for r²SCAN+rVV10 only to first order, by the pressure), and take r²SCAN's correction for the mesh and its force constants. Each relaxed its own gases and elements.", "search": "Between them the potentials found 7 forms and tried 51 paths. r²SCAN's runs on those that could matter numbered 6 for single points, 3 for relaxations and 3 for searches for saddles. Each new saddle that converged was followed down to its ends. Twenty random cases were searched again, harder and from another seed but with the same potentials. They gave no path that was over 0.02 eV (1%) lower. The guest may push out a host atom that stays near, but the crystal has no other defect. In a real film, grain boundaries are often much faster than the lattice.", "definitions": "A migration barrier is the highest saddle of the lowest path found on which the guest can travel without end in those directions, over its lowest form. Directions are on the conventional cell's three axes. The diffusivity is a lone interstitial's, from harmonic transition-state theory for each hop found, summed over the crystal's network of them. It counts only the guest's own vibrations, and leaves out the host's, tunnelling, recrossing, expansion, melting and changes of phase. The theory fails where a barrier is under a few kT, and an error of 0.1 eV is 0.75 decades at 400 °C. The activation energy and D₀ are those of the tangent to ln D against 1/kT. The permeability is the interstitials' steady flux times a film's thickness, with 1 bar of each named gas on one side and no guest on the other. It assumes a dilute solution, surfaces in equilibrium with the gases, and that no compound of the guest forms, so under a reactive gas it's only a coefficient, to be scaled down to the guest's real activity. A relaxation volume is the defect's swelling of the crystal at a fixed shape: the rise in the cell's pressure times its volume, over the bulk modulus for an even scaling of the perfect crystal. A free crystal's can differ much where the crystal is anisotropic or its atoms shift under pressure, and a small one even in sign. The strain energy is roughly what the even swelling would release, and hasn't been taken off.", "known_errors": "We found no sound measurement for this sort of guest and host, so these values are unchecked. In tests, a still finer mesh moved barriers by up to 0.04 eV (3%) in eight cases, harder datasets at 600 eV by up to 0.01 eV (1%) in six, and a self-consistent density by as much in five. The fine mesh's own correction can be 0.2 eV (about 10%), so the path that the coarse one chose may not be quite the lowest. The cell's size wasn't tested. Relaxation volumes come from the coarse mesh, and were up to 12% off for five interstitials, and probably about 20% for copper's vacancy, though one doubtful test gave 50%. A hop that seemed to lie well under the highest had only one single point, which can miss its top.", "doubts": ["Some of these results are doubtful; see the notes after them."], "host": {"name": "Rh", "structure": "face-centred cubic", "space_group": "Fm-3m (225)", "r²SCAN lattice constants, Å": [3.806, 3.806, 3.806], "r²SCAN bulk modulus, under a uniform stretch with no relaxation, GPa": 282, "supercell": "108 sites, about 11 Å or more from their images"}, "traps": "In r²SCAN, a vacancy binds this guest by 3.58 eV. With vacancies in equilibrium, r²SCAN has only about 10^-12 of the guests as interstitials at 400 °C. So a measured diffusivity would be that much lower, unless the guest moves faster with vacancies, which wasn't calculated. Such traps lower the effective diffusivity, but not the steady permeation by interstitials.", "values": {"migration barrier in all three dimensions, eV": {"static": {"r²SCAN": 0.15, "r²SCAN+rVV10": 0.17, "PBEsol": 0.21, "RPBE": 0.18}, "with zero-point energies": {"r²SCAN": 0.11, "r²SCAN+rVV10": 0.13, "PBEsol": 0.17, "RPBE": 0.14}}, "agreement": "r²SCAN, r²SCAN+rVV10, PBEsol and RPBE put the lowest static barrier from 0.15 to 0.21 eV, a spread of 40% of r²SCAN's value.", "diffusivity": {"log₁₀ D, with D in m²/s": {"100 °C": {"r²SCAN": -9.3, "r²SCAN+rVV10": -9.5, "PBEsol": -10.1, "RPBE": -9.7}, "400 °C": {"r²SCAN": -8.5, "r²SCAN+rVV10": -8.6, "PBEsol": -8.9, "RPBE": -8.7}, "800 °C": {"r²SCAN": -8.1, "r²SCAN+rVV10": -8.2, "PBEsol": -8.4, "RPBE": -8.2}}, "activation energy at 400 °C, eV": {"r²SCAN": 0.14, "r²SCAN+rVV10": 0.15, "PBEsol": 0.2, "RPBE": 0.17}, "log₁₀ D₀ at 400 °C, with D₀ in m²/s": {"r²SCAN": -7.4, "r²SCAN+rVV10": -7.4, "PBEsol": -7.4, "RPBE": -7.4}}, "log₁₀ of the permeability, in atoms m⁻¹ s⁻¹": {"under He": {"100 °C": {"r²SCAN": -55.2, "r²SCAN+rVV10": -56.3, "PBEsol": -56.8, "RPBE": -55.9}, "400 °C": {"r²SCAN": -23.4, "r²SCAN+rVV10": -24.0, "PBEsol": -24.3, "RPBE": -23.8}, "800 °C": {"r²SCAN": -8.6, "r²SCAN+rVV10": -9.0, "PBEsol": -9.2, "RPBE": -8.9}}}}, "the lowest form, in r²SCAN": {"form": "The guest lies 1.64 Å from the nearest site, which is one of Rh.", "guest's nearest atoms' distances, Å": {"Rh": [1.84, 1.84, 1.84, 2.36, 2.36, 2.36]}, "guest's Bader charge, e": -0.1, "guest's Bader volume, Å³": 3.1, "quanta of the guest's vibrations, meV": [52, 67, 67], "relaxation volume, Å³": 7.8, "strain energy of the fixed cell, eV": 0.04, "atoms around the guest (x y z from it, Å)": "Rh 0.40 0.40 -1.76; Rh -1.76 0.40 0.40; Rh 0.40 -1.76 0.40; Rh 0.35 0.35 2.31; Rh 2.31 0.35 0.35; Rh 0.35 2.31 0.35; Rh -1.56 -1.56 -1.56; Rh -1.57 2.25 -1.57; Rh 2.25 -1.57 -1.57; Rh -1.57 -1.57 2.25"}, "the highest saddle for travel in all three dimensions, in r²SCAN": {"on a hop in which": "the guest moves 1.06 Å", "form": "The guest lies 1.65 Å from the nearest site, which is one of Rh.", "guest's nearest atoms' distances, Å": {"Rh": [1.87, 1.87, 1.87, 1.87]}, "guest's Bader charge, e": -0.1, "guest's Bader volume, Å³": 3.2, "quanta of the guest's vibrations across the path, meV": [52, 52], "relaxation volume, Å³": 8.6, "strain energy of the fixed cell, eV": 0.04, "atoms around the guest (x y z from it, Å)": "Rh -1.08 -1.08 -1.08; Rh 1.08 1.08 -1.08; Rh -1.08 1.08 1.08; Rh 1.08 -1.08 1.08; Rh -0.96 2.86 -0.96; Rh -2.86 0.96 -0.96; Rh 2.86 -0.96 -0.96; Rh 0.96 -2.86 -0.96; Rh -0.96 0.96 -2.86; Rh 0.96 -0.96 -2.86; Rh -0.96 -0.96 2.86; Rh 0.96 0.96 2.86; Rh -0.96 -2.86 0.96; Rh -2.86 -0.96 0.96; Rh 2.86 0.96 0.96; Rh 0.96 2.86 0.96"}, "path": {"about": "These hops can be repeated without end, with any steps between forms that differ by under 0.35 Å, which are taken to have no barrier and aren't listed. Energies here are r²SCAN's with the quicker settings, which can be 0.1 eV or more off, over form A, which is the lowest. A form with no energy wasn't fully relaxed in DFT, and its shape may be a learned potential's.", "forms": {"A": {"energy, eV": 0.0, "form": "The guest lies 1.64 Å from the nearest site, which is one of Rh.", "guest's nearest atoms' distances, Å": {"Rh": [1.84, 1.84, 1.84, 2.36, 2.36, 2.36]}}, "B": {"energy, eV": 0.14, "form": "The guest lies 1.65 Å from the nearest site, which is one of Rh.", "guest's nearest atoms' distances, Å": {"Rh": [1.87, 1.87, 1.87, 1.87]}}}, "hops": [{"from": "A", "to": "B", "in which": "the guest moves 1.06 Å", "top, eV": 0.14}, {"from": "B", "to": "A", "in which": "the guest moves 1.06 Å", "top, eV": 0.14}, {"from": "A", "to": "A", "in which": "the guest moves 0.68 Å", "top, eV": 0.02}]}, "notes_on_the_results": {"doubts": ["With zero-point energies the barrier is under 2 kT at 400 °C, so the diffusivities are only rough."]}, "run_times": ["a perfect crystal, relaxed in r²SCAN in VASP, 3 runs (1 atoms): 52 to 137 s each on 32 vCPUs (AMD EPYC, Intel Xeon).", "a perfect crystal, relaxed in PBEsol in VASP, 2 runs (1 atoms): 45 to 50 s each on 32 vCPUs (AMD EPYC).", "a perfect crystal, relaxed in RPBE in VASP, 2 runs (1 atoms): 49 s each on 32 vCPUs (AMD EPYC).", "a perfect crystal, relaxed in r²SCAN+rVV10 in VASP, 2 runs (1 atoms): 92 to 98 s each on 32 vCPUs (AMD EPYC).", "a reference gas, relaxed in r²SCAN in VASP, with its vibrations (1 atoms): 48 s on 16 vCPUs (AMD EPYC).", "a reference gas, relaxed in PBEsol in VASP, with its vibrations (1 atoms): 33 s on 16 vCPUs (AMD EPYC).", "a reference gas, relaxed in RPBE in VASP, with its vibrations (1 atoms): 43 s on 16 vCPUs (AMD EPYC).", "a reference gas, relaxed in r²SCAN+rVV10 in VASP, with its vibrations (1 atoms): 65 s on 16 vCPUs (AMD EPYC).", "single points in r²SCAN and r²SCAN+rVV10 in VASP, with Bader charges by critic2, and r²SCAN's levels on the fine mesh, 5 runs (108 to 109 atoms): 2,896 to 4,606 s each on 32 vCPUs (AMD EPYC, Intel Xeon).", "a PBEsol single point in VASP, on the coarse mesh, 5 runs (108 to 109 atoms): 770 to 1,303 s each on 16 vCPUs (AMD EPYC, Intel Xeon).", "a RPBE single point in VASP, on the coarse mesh, 5 runs (108 to 109 atoms): 973 to 1,622 s each on 16 vCPUs (AMD EPYC).", "a search for forms and paths with the learned potential PET-MAD-S 1.6, which only proposes structures (109 atoms): 1,055 s on 8 vCPUs (AMD EPYC).", "a search for forms and paths with the learned potential PET-OMAD-S 1.0, which only proposes structures (109 atoms): 509 s on 8 vCPUs (AMD EPYC).", "the choice of the next runs, with any further paths from the learned potential PET-MAD-S 1.6, 4 runs: 2 to 4 s each on 4 vCPUs (AMD EPYC).", "a r²SCAN single point in VASP, to screen a proposed structure, 6 runs (109 atoms): 718 to 1,307 s each on 16 vCPUs (AMD EPYC).", "a r²SCAN relaxation in VASP, with the guest's force constants, 3 runs (109 atoms): 3,427 to 3,824 s each on 32 vCPUs (AMD EPYC, Intel Xeon).", "a r²SCAN search for a saddle in VASP, with the guest's force constants and a descent to its ends, 3 runs (109 atoms): 3,818 to 7,839 s each on 32 vCPUs (AMD EPYC, Intel Xeon).", "PBEsol single points in VASP, with and without spin, 2 runs (109 atoms): 1,914 to 2,136 s each on 16 vCPUs (AMD EPYC, Intel Xeon)."]}